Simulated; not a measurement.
{"property": "local vibrational modes of a defect", "host": "quartz-type GeO₂", "formula": "GeO2", "defect": "F on a site of O paired with an interstitial H", "symbol": "F_O–H_i", "charge": "0", "space_group_of_the_host": "P3_121", "series": ["Local modes of an interstitial H paired with another defect, in quartz-type GeO₂", "Local modes of F_O–H_i in quartz-type GeO₂, by charge", "Local modes of F_O–H_i(0) across hosts"], "method": "Every value is calculated by DFT, and not measured, in the plane-wave PAW program VASP 6.6.1, and is in the meta-GGA r²SCAN unless it's under another method's name. The cell has 72 sites, on the lattice of r²SCAN in our DFT code, with one mean-value k-point, a cutoff of 500 eV and the PAW files F_GW_new, Ge_d, H_GW and O_GW_new. Each run began with a rough one in PBEsol. The form and spin that it starts from were the lowest at this charge in HSE06, in a search of many sites, shapes and spins in our DFT code, on an earlier build, in which this charge is stable for some Fermi levels. That leaves out states whose carrier spreads into the host's bands. Such a search misses a lower form in about 4% of cases. r²SCAN relaxed that start, and moved each light atom (H#2 and F#1) by ±0.02 Å along three axes. The other force constants began as the perfect supercell's in r²SCAN, with guessed springs for new bonds. Those that a local mode needs were then calculated, by further moves along it, until at least 95% of it lay along calculated moves. That analysis is by our own code. To compare methods, the screened hybrid HSE06 and the GGAs PBEsol and RPBE were each set to relax the defect in that cell, and to move it there along the highest of those modes, up to three (only the highest of a degenerate set), allowing for a small change in their shape. All keep that one lattice. Each method's own would change its values. A stretch's anharmonic levels solve Schrödinger's equation on r²SCAN's curve along that mode alone. That leaves out its coupling to bends, rotation and the neighbours' own motion, which matters most for H between two atoms or in a strong hydrogen bond. There is no dispersion term, spin–orbit coupling, temperature or zero-point expansion of the lattice.", "lab_check": "For modes of H, r²SCAN passed a check against 43 measured lines, mostly stretches, in Si, Ge, III–V and II–VI compounds and oxides. Taking the anharmonic fundamental where one is given, it was 3.3% off on average and 12% at worst, and its changes between defects in one host were 15% off, with the right sign in all 61 that were over 3%. Ten of those stretches have only a harmonic value, which was 5% too high on average. With the same anharmonic shifts, HSE06 was about 4% off (mostly too high), PBEsol 6% (mostly too low) and RPBE 3%. For modes of heavier atoms, r²SCAN passed a check against 45 measured lines in semiconductors, with none in an oxide. It found no mode for one. Its harmonic values of the rest were 2.0% off on average and 9% at worst, and its changes between defects in one host were 8% off, with the right sign in 269 of the 270 that were over 3%. HSE06 was about 2% off, and PBEsol and RPBE 3 to 4% too low. Over both H and heavier atoms, 45 isotope shifts were 4.6% off. Most of the measured lines were read in abstracts, reviews and tables, and no mode in a gap of the host's bands was among them.", "known_error": "In 95 defects in oxides, nitrides and other crystals with wide gaps, a cell of about twice this size changed local modes by 0.5% on average and 2.6% at most, but for one that relaxed otherwise. A 2×2×2 k-mesh changed those of about 120 defects by 0.2% on average and 3% at most. Harder PAW files at 950 eV changed 115 defects' modes by 0.5% on average and 7% at most. Moving every atom changed three defects' by at most 0.2%. A mode near a band's edge can count as local in one cell and not in another, and one can be missed if it's weakly localised, above all in a gap, or if it lies mostly on a displaced neighbour. Under 1,000 cm⁻¹ HSE06's values, which come from its forces, are now and then rough. ", "definitions": "A local mode here lies outside the perfect crystal's phonon bands (over 1% above their top, or in a gap and 2.5% clear of them), and has at least 30% of its kinetic energy on the light atoms and their neighbours. The defect's other atoms may have modes of their own, which are given apart, and only where they were calculated and lie over 2% above the bands. The point group is that of the atoms within about 3 Å of the defect, to 0.05 Å. Modes that it makes degenerate are given as one, at their mean, since the cell's shape and its k-points can split them, and can lower the point group too. Wavenumbers are harmonic unless they're called anharmonic, and are for each element's commonest isotope. Whether a mode shows in infrared absorption or Raman scattering isn't calculated. A light atom's force constants and own wavenumbers are with every other atom held, along its three principal axes, and aren't lines of a spectrum. Its quartiles are those of the wavenumbers among which its kinetic energy along that axis is shared once all atoms move. Inside the host's bands these are rough, since they rest mostly on the perfect crystal's force constants, and are no sharp lines. A small v is a vacancy.", "notes": ["The perfect host's force constants were calculated with the PAW file Ge_d_GW in place of Ge_d."], "structure_in_r²SCAN": {"shape": "One F lies between the sites, with 1 Ge at 1.74 Å and 1 H at 2.05 Å. One H lies between the sites, with 1 Ge at 1.49 Å. A 2-fold site of O is empty, 1.14 Å from the F and 0.91 Å from the H. Those two atoms are 2.05 Å apart.", "point_group": "C1", "atoms_Å": {"F#1": "0.000 0.000 0.000", "H#2": "-0.570 -1.346 1.436", "Ge#3": "-2.050 -1.199 1.463", "Ge#4": "0.741 -1.284 -0.910", "O#5": "-2.502 -2.278 2.804"}, "largest_force_left_eV/Å": 0.007}, "electrons_in_r²SCAN": {"net_spin_μB": 0, "least_gap_within_one_spin_at_the_k_point_eV": 4.42, "energies_of_other_net_spins_above_it_unrelaxed_eV": {"2 μB": 4.56}}, "top_of_the_host's_phonon_bands_in_r²SCAN": "985 cm⁻¹, from the force constants of a perfect cell of 126 sites. Those lack the long-range field of the longest longitudinal optical waves, which may lie higher, or in a gap. Without that field a gap among the optical bands can also close, and a mode in it then isn't listed.", "local_modes": [{"r²SCAN_wavenumber_cm⁻¹": 2345, "degeneracy": 1, "lies": "138% above the host's phonon bands", "motion": "It mainly stretches Ge#3–H#2.", "shares_of_its_kinetic_energy": {"H#2": 0.99}, "moves_for_a_longest_of_1": {"H#2": "1.00 -0.06 -0.07"}, "changes_of_bonds_with_those_moves": {"H#2–Ge#3": 1.01, "F#1–H#2": -0.29}, "direction_of_H#2's_move": "86° from the c axis", "isotopes_in_r²SCAN": [{"change": "D in place of H at H#2", "wavenumber_cm⁻¹": 1669, "shift_cm⁻¹": -675.8, "ratio_of_H's_to_D's": 1.405}], "anharmonic_in_r²SCAN": {"fundamental_cm⁻¹": 2272, "change_from_the_harmonic_%": -3.1, "first_overtone_cm⁻¹": 4473, "fundamental_with_D_cm⁻¹": 1632, "ratio_of_H's_to_D's": 1.392, "change_in_Ge#3–H#2_in_Å_and_energy_in_eV": ["-0.305 1.498", "-0.153 0.295", "0.000 0.000", "0.153 0.189", "0.305 0.614", "0.458 1.133"]}, "by_method_cm⁻¹": {"r²SCAN": 2345, "HSE06": 2359, "PBEsol": 2251, "RPBE": 2294}, "methods'_range_as_%_of_their_mean": 4.7}, {"r²SCAN_wavenumber_cm⁻¹": 677, "degeneracy": 1, "lies": "in the gap between the host's phonon bands, from 613 to 855 cm⁻¹", "motion": "It mainly stretches Ge#4–F#1.", "shares_of_its_kinetic_energy": {"F#1": 0.67, "Ge#4": 0.18, "H#2": 0.08}, "moves_for_a_longest_of_1": {"F#1": "-0.29 0.50 0.37", "H#2": "0.09 0.79 0.61", "Ge#4": "0.07 -0.13 -0.09", "O#5": "0.05 -0.01 0.01"}, "changes_of_bonds_with_those_moves": {"F#1–Ge#4": 0.86, "F#1–H#2": -0.13}, "direction_of_F#1's_move": "57° from the c axis", "isotopes_in_r²SCAN": [{"change": "D in place of H at H#2", "wavenumber_cm⁻¹": 674, "shift_cm⁻¹": -2.8, "ratio_of_H's_to_D's": 1.004}], "by_method_cm⁻¹": {"r²SCAN": 677, "HSE06": 688, "PBEsol": 650, "RPBE": 634}, "methods'_range_as_%_of_their_mean": 8.3}, {"r²SCAN_wavenumber_cm⁻¹": 647, "degeneracy": 1, "lies": "in the gap between the host's phonon bands, from 613 to 855 cm⁻¹, but so near them that the longest longitudinal optical waves, which the cell lacks, may reach it", "motion": "H#2 moves across its bond to Ge#3: a bend, or wag.", "shares_of_its_kinetic_energy": {"H#2": 0.59, "Ge#3": 0.07, "O#5": 0.07, "F#1": 0.05, "Ge#4": 0.02}, "moves_for_a_longest_of_1": {"F#1": "-0.03 0.05 0.03", "H#2": "-0.09 -0.77 -0.63", "O#5": "0.06 -0.02 -0.06"}, "direction_of_H#2's_move": "51° from the c axis", "isotopes_in_r²SCAN": [{"change": "D in place of H at H#2", "no_value": "It then mixes with other modes, or no longer counts as local."}], "by_method_cm⁻¹": {"r²SCAN": 647, "HSE06": 649, "PBEsol": 602, "RPBE": 616}, "methods'_range_as_%_of_their_mean": 7.5}], "light_atoms_in_r²SCAN": [{"atom": "H#2", "neighbours_Å": {"Ge#3": 1.488}, "principal_axes": [{"axis": "-1.00 0.06 0.07", "force_constant_eV/Å²": 20.1, "own_wavenumber_cm⁻¹": 2331, "quartiles_cm⁻¹": [2340, 2340, 2340]}, {"axis": "0.02 -0.59 0.80", "force_constant_eV/Å²": 3.26, "own_wavenumber_cm⁻¹": 937, "quartiles_cm⁻¹": [970, 970, 970]}, {"axis": "0.09 0.80 0.59", "force_constant_eV/Å²": 1.55, "own_wavenumber_cm⁻¹": 648, "quartiles_cm⁻¹": [650, 650, 650]}], "harmonic_zero_point_energy_saved_by_D_meV": 70}, {"atom": "F#1", "neighbours_Å": {"Ge#4": 1.739, "H#2": 2.049}, "angle_between_them_°": 90, "principal_axes": [{"axis": "-0.44 0.71 0.55", "force_constant_eV/Å²": 25.7, "own_wavenumber_cm⁻¹": 607, "quartiles_cm⁻¹": [610, 680, 680]}, {"axis": "-0.27 -0.69 0.68", "force_constant_eV/Å²": 5.15, "own_wavenumber_cm⁻¹": 272, "quartiles_cm⁻¹": [180, 220, 320]}, {"axis": "0.86 0.15 0.49", "force_constant_eV/Å²": 1.88, "own_wavenumber_cm⁻¹": 164, "quartiles_cm⁻¹": [70, 120, 180]}]}], "bonds_by_method_Å": {"H#2–Ge#3": {"r²SCAN": 1.488, "HSE06": 1.487, "PBEsol": 1.501, "RPBE": 1.493}, "F#1–Ge#4": {"r²SCAN": 1.739, "HSE06": 1.726, "PBEsol": 1.744, "RPBE": 1.763}}, "host_crystal": {"primitive_cell_Å": ["4.9873 0.0000 0.0000", "-2.4936 4.3191 0.0000", "0.0000 0.0000 5.6746"], "supercell_matrices": {"72 sites": [[-1, -2, -1], [1, 2, -1], [2, 0, 1]]}}, "run_times": ["r²SCAN relaxation, force constants and local modes, in VASP, in the small cell (73 atoms): 6,484 s on 16 vCPUs (AMD EPYC).", "HSE06 relaxation and displacements, in VASP, in the small cell (73 atoms): 7,149 s on 32 vCPUs (Intel Xeon).", "PBEsol relaxation and displacements, in VASP, in the small cell (73 atoms): 1,260 s on 16 vCPUs (Intel Xeon).", "RPBE relaxation and displacements, in VASP, in the small cell (73 atoms): 1,206 s on 16 vCPUs (AMD EPYC).", "r²SCAN single point at another spin, in VASP, in the small cell (73 atoms): 275 s on 16 vCPUs (AMD EPYC)."]}